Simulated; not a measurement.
{"property": "how strain changes a point defect's energies", "host": "α-quartz", "formula": "SiO2", "defect": "Sn on a site of Si paired with an interstitial Na", "symbol": "Sn_Si–Na_i", "method": "Plane-wave PAW DFT, in a supercell of 144 sites with one k-point away from Γ, Gaussian smearing of 0.01 eV and no symmetry, at 0 K and without vibrations, dispersion or spin–orbit coupling. Each charge starts from its own lowest site, structure and spin, which a search of many sites, rebonded shapes and random moves had found in r²SCAN and HSE06, without strain and with an older build. HSE06 relaxed the atoms to 0.005 eV/Å without strain, and to 0.01 at each strain of the series. DD-r²SCAN and r²SCAN each moved the atoms again, without strain. Each method has its own lattice and elastic constants, and its cutoff's middle is 510 eV in HSE06, 570 eV in DD-r²SCAN and 570 eV in r²SCAN. DD-r²SCAN is a dielectric-dependent global hybrid on r²SCAN, whose 41.7% of exact exchange is the inverse of r²SCAN's optical permittivity. G₀W₀ gives only the slope of the host's gap, on r²SCAN's orbitals and lattice and among 4×4×2 k-points, and warned that its gap or screening isn't converged. Each relaxed cell was searched for lower electronic states, with an open shell's net spin held. A strained one starts from the unstrained structure and magnetic order, so another form may come lower under strain. Dipoles come from the stress less the perfect supercell's, averaged over the defect's own symmetry. Charged formation energies have Kumagai and Oba's correction, with r²SCAN's static permittivity and its slope in the strain. Their dipoles take the band edge's own slope, in place of the program's estimated offset.", "known_error": "Against measurements, and as a share of their mean size, HSE06 missed the volumes of 12 dopants in Si, Ge, GaAs and diamond by 20% on average, the pressure shifts of 16 levels in Si, Ge, GaAs and InP by 19%, and the traceless dipoles of 6 defects in Si and diamond by 26%, with every clear sign right. Most of those levels' shifts are largely the band's own. No other host was checked, and so no oxide or nitride.", "definitions": "Strain and stress are positive in tension. The conventional cell's a lies along x and its b in the plane of x and y, and tensors are listed as xx, yy, zz, yz, xz and xy. The elastic dipole is minus the formation energy's slope in the strain, with the atoms' chemical potentials fixed. The relaxation volume is that energy's slope in the pressure, where 1 Å³ is 6.24 meV/GPa. It's the crystal's change of volume at a fixed number of sites. An atom's listed neighbours are only its nearest, and may leave out bonds that are over about a tenth longer. A charged defect's values depend on where its electrons go, and have the Fermi level tied to the valence band's top unless they name the conduction band. Where a strain splits either edge, dipoles and slopes take its mean, while the series takes the highest valence state and the lowest conduction one. Under biaxial strain the crystal is a film on the named plane with a free face, and under uniaxial stress a bar along the named direction with free sides, both by linear elasticity. Slopes are for the printed orientation under each equivalent plane or direction. The series takes at each sign the one that lowers the energy most, as if the defect could turn. Each charge is oriented and turned by itself, so the difference of two charges' printed slopes needn't be a level's. The values hold only for the printed form and its copies under the host's symmetry. Any form on an unlike site or along an unlike bond wasn't strained, though it can lie close in energy and have slopes of the other sign.", "notes": ["In this host relaxation volumes, and the slopes that follow from them, can depend on the supercell's size. In r²SCAN a larger supercell changed 5 of 14 tested states' relaxation volumes in this host by 12 to 26%.", "A charged state's volume from the pressure series' energies is rough in this host. A level that involves a strongly relaxed state can depend on the cell. ", "By the search it can also take the charge -1, at which it wasn't strained.", "All the methods share a supercell and k-point that needn't have the host's symmetry. Where an unpaired electron has nearly equal orbitals to choose from, that can pick one or turn the dipole.", "In HSE06 even the far atoms around the charge 0 moved by a mean 0.12 Å, so its dipole probably depends on the supercell."], "host_crystal": {"space_group": "P3_221", "a_b_c_Å": {"HSE06": [4.982, 4.982, 5.467], "DD-r²SCAN": [4.904, 4.904, 5.392], "r²SCAN": [4.919, 4.919, 5.416]}, "volume_per_atom_Å3": {"HSE06": 13.06, "DD-r²SCAN": 12.48, "r²SCAN": 12.61}, "bulk_modulus_GPa": {"HSE06": 32, "DD-r²SCAN": 36, "r²SCAN": 38}, "elastic_constants_in_HSE06_GPa": {"C11": 87, "C12": -3, "C13": 7, "C14": 20, "C24": -20, "C33": 94, "C44": 55, "C56": 20, "C66": 45}, "band_gap_eV": {"HSE06": 7.7, "DD-r²SCAN": 10.63, "r²SCAN": 6.61}, "gap_under_pressure_meV_per_GPa": {"HSE06": 105.0, "DD-r²SCAN": 129.0, "r²SCAN": 93.1, "G₀W₀": 77.2}, "dipole_to_add_per_unit_charge_for_the_conduction_band_in_HSE06_eV": [3.5, 3.5, 3.0, 0.0, 0.0, 0.0]}, "states": [{"charge": 1, "net_spin_μB": 0, "structure_in_HSE06": {"point_group_within_0.1_Å": "1", "in_words": "One Na lies between the sites, with 6 O at 2.20 to 2.49 Å and 4 Si at 2.81 to 2.94 Å. One Sn has 4 O at 1.90 to 1.94 Å, and lies on a site of Si, which in the perfect crystal has 4 neighbours at a mean 1.61 Å. One O has 2 Si at 1.62 to 1.63 Å and 1 Na at 2.24 Å, and lies 0.52 Å from a site of O, which in the perfect crystal has 2 neighbours at a mean 1.61 Å. The host's other largest moves are O by 0.41 Å, O by 0.40 Å, Si by 0.34 Å and Si by 0.33 Å.", "nearest_atoms_Å": ["Sn -0.02 -1.55 2.00", "O -0.95 1.34 -1.13", "Na 1.06 0.42 -0.75", "Si -1.73 0.57 0.08", "Si -0.27 2.68 -1.75", "O -1.15 -2.15 3.40", "O 1.75 -1.16 2.62", "O 0.07 -2.85 0.61", "O -0.50 0.03 0.99", "O 2.87 -0.81 -0.53", "O 1.20 2.20 -2.27", "O 1.35 -1.27 -2.56", "O 2.66 1.39 0.82", "Si 3.76 0.34 0.24", "Si 2.56 -1.94 -1.68"]}, "Bader_charges_and_volumes_in_HSE06": "Na +0.89 e and 8.0 Å³; Sn +2.62 e and 12.6 Å³; O -1.68 e and 15.9 Å³; the perfect host's O -1.68 e and 18.2 Å³; the perfect host's Si +3.35 e and 2.7 Å³", "elastic_dipole_eV": {"HSE06": [7.6, 3.0, 4.4, -0.7, 0.1, -4.5], "DD-r²SCAN": [8.7, 3.2, 5.5, -1.0, 0.3, -5.0], "r²SCAN": [9.0, 3.4, 6.1, -1.1, 0.3, -4.8]}, "relaxation_volume_Å3": {"HSE06": 25.3, "DD-r²SCAN": 25.9, "r²SCAN": 25.9}, "relaxation_volume_with_the_Fermi_level_at_the_conduction_band_Å3": {"HSE06": 42.1, "DD-r²SCAN": 46.5, "r²SCAN": 40.8}, "slopes_of_the_formation_energy": {"meV_per_%_of_biaxial_strain": {"(0 0 1)": {"HSE06": -99, "DD-r²SCAN": -110, "r²SCAN": -110}}, "meV_per_%_of_strain_under_uniaxial_stress": {"[1 0 0], [0 1 0]": {"HSE06": -75, "DD-r²SCAN": -81, "r²SCAN": -80}, "[1 1 0]": {"HSE06": 7, "DD-r²SCAN": 21, "r²SCAN": 22}}}}, {"charge": 0, "net_spin_μB": 1, "structure_in_HSE06": {"point_group_within_0.04_Å": "1", "in_words": "One Na lies between the sites, with 6 O at 2.21 to 2.48 Å, 2 Si at 2.81 to 2.91 Å and 1 Sn at 2.92 Å. One Sn has 4 O at 2.00 to 2.06 Å and 1 Na at 2.92 Å, and lies 0.72 Å from a site of Si, which in the perfect crystal has 4 neighbours at a mean 1.61 Å. One O has 1 Si at 1.59 Å, 1 Sn at 2.04 Å and 1 Na at 2.21 Å, and lies 0.51 Å from a site of O, which in the perfect crystal has 2 neighbours at a mean 1.61 Å. A site of O, which in the perfect crystal has 2 neighbours at a mean 1.61 Å, is empty, with 1 Sn at 1.44 Å and 1 Si at 1.80 Å from its middle. A site of O, which in the perfect crystal has 2 neighbours at a mean 1.61 Å, is empty, with 1 Sn at 1.23 Å and 1 Si at 1.99 Å from its middle. In all, the count of empty sites is 2, and that of guests and atoms off their own sites 5. The host's other largest moves are O by 0.71 Å, O by 0.60 Å, O by 0.46 Å and O by 0.45 Å. The largest moments, in μB, are 0.50 on Sn, 0.16 on O and 0.16 on O.", "nearest_atoms_Å": ["O -0.72 1.42 -0.30", "Na 1.37 1.64 -0.99", "O 0.74 -0.70 -1.47", "Sn -0.20 -0.44 0.34", "O -0.97 -0.34 2.18", "Si -1.44 2.23 -1.48", "Si -2.49 0.09 2.39", "Si 1.53 -2.05 -1.78", "O 1.58 0.32 0.95", "O 3.04 3.20 -0.88", "O 3.13 1.04 -2.31", "O -0.24 2.94 -2.36", "O 2.65 -1.58 -2.86", "O -2.43 1.34 3.41", "O -3.35 -1.13 2.96", "Si 4.07 2.15 -1.58", "O -4.78 -1.36 5.10"]}, "Bader_charges_and_volumes_in_HSE06": "Na +0.89 e and 8.0 Å³; Sn +2.01 e and 18.6 Å³; O -1.55 e and 16.3 Å³", "elastic_dipole_eV": {"HSE06": [13.2, 2.4, 10.5, 3.2, -7.6, -2.0], "DD-r²SCAN": [13.9, 3.5, 11.9, 3.1, -8.4, -1.9], "r²SCAN": [14.0, 4.2, 12.2, 2.6, -8.1, -1.5]}, "relaxation_volume_Å3": {"HSE06": 43.0, "DD-r²SCAN": 42.7, "r²SCAN": 41.8}, "slopes_of_the_formation_energy": {"meV_per_%_of_biaxial_strain": {"(0 0 1)": {"HSE06": -140, "DD-r²SCAN": -154, "r²SCAN": -153}}, "meV_per_%_of_strain_under_uniaxial_stress": {"[1 0 0]": {"HSE06": -112, "DD-r²SCAN": -113, "r²SCAN": -112}, "[1 1 0]": {"HSE06": -52, "DD-r²SCAN": -54, "r²SCAN": -49}, "[0 1 0]": {"HSE06": -38, "DD-r²SCAN": -31, "r²SCAN": -30}}}}], "levels": [{"transition": "(+1/0)", "above_the_valence_band_eV": {"HSE06": 4.81, "DD-r²SCAN": 6.69, "r²SCAN": 3.91}, "growth_of_its_distance_from_the_valence_band_meV_per_GPa": {"HSE06": 110, "DD-r²SCAN": 105, "r²SCAN": 99}, "growth_of_its_distance_from_the_conduction_band_meV_per_GPa": {"HSE06": -5, "DD-r²SCAN": 24, "r²SCAN": -6}}], "agreement_of_the_methods": "Each of the defect's volumes and slopes has 3 methods. Of the 12 that aren't close to zero, they differ on the sign of 1 (the shift of (+1/0) from the conduction band), and their range is a median 9% of the largest size. They agree on the order of the charges' volumes.", "series_in_HSE06": {"hydrostatic_pressure": {"volume_change_%": [-1.5, 0.0, 1.5], "pressure_GPa": [0.52, 0.0, -0.45], "band_gap_eV": [7.754, 7.702, 7.649], "charge_+1": {"change_in_formation_energy_meV": [79, 0, -68], "the_same_at_the_conduction_band_meV": [131, 0, -121], "mean_distance_from_Na_to_its_5_nearest_O_Å": [2.315, 2.32, 2.326], "mean_distance_from_Sn_to_its_4_nearest_O_Å": [1.912, 1.913, 1.913]}, "charge_0": {"change_in_formation_energy_meV": [131, 0, -124], "mean_distance_from_Na_to_its_5_nearest_O_Å": [2.309, 2.32, 2.331], "mean_distance_from_Sn_to_its_4_nearest_O_Å": [2.028, 2.03, 2.031]}, "(+1/0)_above_the_valence_band_eV": [4.859, 4.807, 4.751]}, "biaxial_strain_on_(0 0 1)": {"strain_%": [-2.0, -1.0, 0.0, 1.0, 2.0], "stress_GPa": [-1.82, -0.88, 0.0, 0.78, 1.53], "volume_change_per_unit_strain": 1.85, "band_gap_eV": [7.834, 7.768, 7.702, 7.633, 7.55], "rise_of_the_valence_top_beyond_its_mean_slope_meV": [-1, -1, 0, 4, 21], "charge_+1": {"change_in_formation_energy_meV": [210, 102, 0, -92, -165], "the_same_at_the_conduction_band_meV": [342, 168, 0, -162, -317], "mean_distance_from_Na_to_its_5_nearest_O_Å": [2.308, 2.315, 2.32, 2.328, 2.334], "mean_distance_from_Sn_to_its_4_nearest_O_Å": [1.912, 1.912, 1.913, 1.913, 1.913]}, "charge_0": {"change_in_formation_energy_meV": [294, 142, 0, -136, -261], "mean_distance_from_Na_to_its_5_nearest_O_Å": [2.287, 2.302, 2.32, 2.339, 2.358], "mean_distance_from_Sn_to_its_4_nearest_O_Å": [2.028, 2.028, 2.03, 2.031, 2.031]}, "(+1/0)_above_the_valence_band_eV": [4.89, 4.847, 4.807, 4.764, 4.71]}, "uniaxial_stress_along_[1 0 0]_unless_another_is_named": {"strain_%": [-1.0, 0.0, 1.0], "stress_GPa": [-0.8, 0.0, 0.8], "volume_change_per_unit_strain": 0.89, "band_gap_eV": [7.733, 7.702, 7.657], "rise_of_the_valence_top_beyond_its_mean_slope_meV": [0, 0, 13], "charge_+1": {"direction": ["[1 1 0]", null, "[0 1 0]"], "change_in_formation_energy_meV": [-8, 0, -62], "the_same_at_the_conduction_band_meV": [22, 0, -107], "mean_distance_from_Na_to_its_5_nearest_O_Å": [2.321, 2.32, 2.326], "mean_distance_from_Sn_to_its_4_nearest_O_Å": [1.913, 1.913, 1.913]}, "charge_0": {"direction": ["[0 1 0]", null, "[1 0 0]"], "change_in_formation_energy_meV": [38, 0, -111], "mean_distance_from_Na_to_its_5_nearest_O_Å": [2.315, 2.32, 2.332], "mean_distance_from_Sn_to_its_4_nearest_O_Å": [2.029, 2.03, 2.031]}, "(+1/0)_above_the_valence_band_eV": [4.853, 4.807, 4.757]}}, "run_times": ["HSE06 relaxation and search for lower states of the perfect supercell, in the DFT code (144 atoms): 24 s on one H200.", "HSE06 relaxation and search for lower states, in the DFT code, 2 runs (145 atoms): 26 to 34 s each on one H100.", "HSE06 relaxations and searches for lower states under strain of the perfect supercell, in the DFT code, 2 runs (144 atoms): 36 to 37 s each on one H100.", "HSE06 relaxations and searches for lower states under strain of the perfect supercell, in the DFT code, 3 runs (144 atoms): 38 to 68 s each on one H200.", "HSE06 relaxations and searches for lower states under strain, in the DFT code, 2 runs (145 atoms): 145 to 171 s each on one H100.", "DD-r²SCAN relaxation and search for lower states of the perfect supercell, in the DFT code (144 atoms): 47 s on one H200.", "DD-r²SCAN relaxation and search for lower states, in the DFT code, 2 runs (145 atoms): 38 to 52 s each on one H100.", "r²SCAN relaxation and search for lower states of the perfect supercell, in the DFT code (144 atoms): 97 s on 8 vCPUs (AMD EPYC).", "r²SCAN relaxation and search for lower states, in the DFT code, 2 runs (145 atoms): 117 to 263 s each on 8 vCPUs (AMD EPYC 9755)."]}